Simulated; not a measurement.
{"reaction": "Ru(C6H6)(chd) + CH3 → Ru(cyclo[CH2CHCHCHCHCH])(C6H6) + CH4", "what": "Abstraction in the gas: CH3 takes H from C.", "abbreviations": {"chd": "1,3-cyclohexadiene, C6H8", "C6H6": "benzene, C6H6"}, "about": "One reaction of two uncharged molecules in the gas. The first is a precursor for atomic layer or chemical vapour deposition, a fragment of one or the product of its earlier exchanges, and the other a co-reactant, etchant, by-product or radical that it may meet. Such reactions run where doses overlap, and are only analogues of those on a surface. The reaction was listed by rule, so the same pair may react faster in another way, and its molecules may never have been made. Each is taken as a monomer, though some, such as BH3 and many of Al's, dimerise. Formulas show which atoms are joined, and no multiple bonds.", "method": {"program": "PySCF 2.15.1, in Gaussian basis sets with density fitting. Elements beyond Kr have scalar-relativistic core potentials, and lighter ones no relativity.", "search": "The learned potential OrbMol-v2 searched each molecule's shapes, conformers and spins. It sought the path from random guesses with the bonds half made, and by drawing the free molecules together, and followed each saddle down on both sides. Isomers of one complex are taken to interconvert freely.", "structures": "The lowest few forms of each molecule and the lowest path's saddles were relaxed in ωB97X-D3(BJ), in def2-TZVP with def2-SVP on C and H. So were that path's intermediates, and the reactants' complex and the deepest one where the potential binds them by over 34 kJ/mol, in one whole spin. That functional also gave the harmonic vibrations (by finite differences), the dipoles, the Mayer bond orders and the Hirshfeld charges, whose free atoms are spherical, spin-restricted Hartree–Fock ones.", "energies": "Single points on those structures in def2-TZVPD, with no counterpoise correction. ωB97M-V is the main method, and each molecule has the spin that is lowest in it. Open shells are unrestricted, and so is a singlet saddle, pair's complex or molecule with a partly filled d shell, where ωB97X-D3(BJ) finds that lower. Those states were tested for stability only in that functional, from which the others start. The d⁰ molecules of Cr, Ru and Os were tested too, unless a doubt says otherwise, but are taken as open shells only where all four functionals prefer that by 8 kJ/mol or more, since exact exchange favours it. Other singlet molecules are restricted and untested. r²SCAN has no exact exchange, and usually puts barriers too low. Spin–orbit coupling is left out, but for the levels of free O, OH and halogen atoms, which are from separate first-order PBE0 runs in our DFT code.", "thermal_terms": "Ideal gases at 1 bar, of rigid rotors with unscaled harmonic vibrations, each in one conformer. The entropy of modes under about 100 cm⁻¹ is damped by Grimme's formula. All the methods share these terms.", "rates": "Transition-state theory from the free reactants over each saddle, with Eckart's tunnelling. That is in series with their meeting, as hard spheres 5 Å across, and with the products' parting, by detailed balance with such a meeting (or for a single product, with its falling apart at kT/h). They're forward rates, in the limit of high pressure, with any complex in a steady state. An error of 10 kJ/mol changes one eightfold at 300 °C. The shared entropies' error can be tenfold too, and isn't in the spread."}, "known_errors": ["Against measurements on small molecules, ωB97M-V missed three of our five marks. Its reaction enthalpies are off by 7 kJ/mol on average (8%) in 27 cases with no transition metal, which passed, and by 20 (24%) in 14 with one, which missed. Its 16 rates of abstraction are off threefold on average, which passed. Its 12 other rates are off twentyfold, and their changes between like cases by 106%, which missed. The worst are its only two of transition metals: Ti(NMe2)4 with NH3 is ten million times too slow, for no known reason, and Fe(CO)4 with H2, which changes spin, 20,000 times too fast. Its 20 activation energies are off by 7 kJ/mol (42%), which missed. In that order CCSD(T), which lacks that Ti case, is off by 6%, 16%, elevenfold, eightfold and 21%. Four more cases have no calculated rate. Nearly all the rates are of silanes and germanes, and none is of Mo, W, Ru, Rh or Ir, nor of an exchange between centres, a silylation, an addition to an oxo or a transfer of O.", "In 47 random cases with a rate, most of them small, a separate search from other random starts gave one over ten times higher in 1 (2%), by 300,000 times, and over ten times lower in 2.", "DFT refines only the potential's lowest saddle for a stage, unless that fails. "], "molecules": {"Ru(C6H6)(chd)": {"spin": "singlet", "reacting_bonds": ["C–H 1.10 Å, order 0.94"], "charges_e": ["Ru +0.32", "C -0.08"], "dipole_D": 2.07, "symmetry_number": 1}, "CH3": {"spin": "doublet", "dipole_D": 0.0, "symmetry_number": 6}, "Ru(cyclo[CH2CHCHCHCHCH])(C6H6)": {"spin": "doublet", "charges_e": ["Ru +0.29"], "dipole_D": 1.59, "symmetry_number": 1}, "CH4": {"spin": "singlet", "reacting_bonds": ["C–H 1.10 Å, order 1.00"], "dipole_D": 0.0, "symmetry_number": 12}}, "reaction_enthalpy_at_298_K_kJ_mol": {"ωB97M-V": -85.8, "PW6B95-D3(BJ)": -92.6, "PBE0-D3(BJ)": -78.8, "r²SCAN-D4": -76.0, "range": "16.6 kJ/mol, 20% of their mean size", "signs": "agree"}, "of_which_zero_point_kJ_mol": 3.4, "reaction_entropy_at_298_K_J_mol_K": -2.6, "ωB97M-V_reaction_free_energy_at_1_bar_kJ_mol": {"100 °C": -84.7, "200 °C": -84.3, "300 °C": -83.7, "400 °C": -83.1}, "paths": [{"whole_spin": "doublet", "tries": 208, "path": "The lowest found. A lower one may exist.", "stages": [{"saddle_between": "the reactants' complex and the products' complex, by descents on the potential, whose saddle is like this one", "imaginary_mode_cm-1": "1542i", "enthalpy_over_the_free_reactants_at_298_K_kJ_mol": {"ωB97M-V": 33.1, "PW6B95-D3(BJ)": 22.2, "PBE0-D3(BJ)": 18.3, "r²SCAN-D4": 18.0, "range": "15.1 kJ/mol, 66% of their mean size", "signs": "agree"}, "of_which_zero_point_kJ_mol": -3.1, "entropy_at_298_K_J_mol_K": -147.8, "parting": ["C–H 1.27 Å, order 0.57"], "forming": ["C–H 1.43 Å, order 0.48"], "charge_on_the_first_reactants_atoms_e": 0.04, "spin_on_them": 0.46, "structure_Å": "Ru 0.00 0.00 0.00; C 0.50 -1.48 1.43; H 1.53 -1.68 1.71; C -0.27 -0.44 2.05; H 0.15 0.19 2.83; C -1.56 -0.25 1.45; H -2.10 0.65 1.77; C -2.44 -1.46 1.16; H -3.31 -1.14 0.55; H -2.85 -1.87 2.10; C -1.62 -2.50 0.41; H -1.79 -3.54 0.75; H -2.05 -2.53 -0.78; C -0.17 -2.11 0.32; H 0.45 -2.78 -0.29; C 1.38 0.11 -1.70; H 2.07 -0.66 -2.04; C 0.05 0.15 -2.20; H -0.28 -0.60 -2.92; C -0.87 1.09 -1.70; H -1.91 1.09 -2.05; C -0.45 2.02 -0.69; H -1.18 2.71 -0.26; C 0.89 2.03 -0.23; H 1.19 2.73 0.54; C 1.81 1.06 -0.72; H 2.83 1.02 -0.33; C -2.54 -2.47 -2.13; H -1.69 -2.78 -2.74; H -3.39 -3.17 -2.16; H -2.82 -1.42 -2.24"}], "lowest_complexes_found": [{"what": "the reactants' complex", "enthalpy_over_the_free_reactants_at_298_K_kJ_mol": {"ωB97M-V": -4.4, "PW6B95-D3(BJ)": -4.8, "PBE0-D3(BJ)": -4.4, "r²SCAN-D4": -2.8, "range": "2.0 kJ/mol, of values near zero", "signs": "agree"}, "entropy_at_298_K_J_mol_K": -106.8, "parting": ["C–H 1.10 Å, order 0.94"], "forming": ["C–H 3.18 Å, order 0.00"], "charge_on_the_first_reactants_atoms_e": -0.01, "spin_on_them": 0.02}]}], "rates": {"°C": [100, 200, 300, 400], "log10_rate_constant_cm3_per_molecule_and_s": {"ωB97M-V": [-18.1, -17.3, -16.6, -16.1], "PW6B95-D3(BJ)": [-16.6, -16.1, -15.6, -15.3], "PBE0-D3(BJ)": [-16.1, -15.7, -15.3, -15.0], "r²SCAN-D4": [-16.1, -15.6, -15.3, -15.0], "range": [2.0, 1.7, 1.3, 1.1]}, "ωB97M-V_log10_chance_per_collision": [-8.9, -8.1, -7.5, -7.0], "ωB97M-V_limited_at_300_°C_by": "a saddle", "ωB97M-V_tunnelling_factor_at_the_highest_saddle": [5.3, 2.7, 1.9, 1.6]}, "run_times": ["search over shapes, conformers and spins, with the learned potential OrbMol-v2, 2 runs (26 to 27 atoms): 127 to 185 s each on 16 vCPUs (AMD EPYC, Intel Xeon).", "ωB97X-D3(BJ) relaxations and vibrations, and single points in four functionals, in PySCF, 2 runs (26 to 27 atoms): 5,092 to 7,426 s each on 8 vCPUs (AMD EPYC).", "search over shapes, conformers and spins, with the learned potential OrbMol-v2, 2 runs (4 to 5 atoms): 9 to 13 s each on 4 vCPUs (AMD EPYC, Intel Xeon).", "ωB97X-D3(BJ) relaxations and vibrations, and single points in four functionals, in PySCF, 2 runs (4 to 5 atoms): 15 to 17 s each on 4 vCPUs (AMD EPYC).", "search for a reaction's path, with the learned potential OrbMol-v2, 2 runs (31 atoms): 685 to 1,207 s each on 16 vCPUs (AMD EPYC, Intel Xeon).", "ωB97X-D3(BJ) saddle search and vibrations, and single points in four functionals, in PySCF (31 atoms): 3,276 s on 16 vCPUs (AMD EPYC).", "ωB97X-D3(BJ) relaxation of a complex, its vibrations, and single points in four functionals, in PySCF (31 atoms): 4,865 s on 16 vCPUs (Intel Xeon)."]}